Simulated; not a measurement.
{"material": "Fm-3m TaN(100) on Pnma Ca₂Si(100)", "family": "metals on semiconductors and insulators", "design": {"substrate": "Ca2Si", "film": "TaN Fm-3m", "fit": 1}, "method": "One abrupt interface between two stoichiometric slabs in vacuum, at 0 K, with the film strained to the substrate. Indices are on the axes of each space group's standard setting. Each crystal was relaxed beforehand in r²SCAN+rVV10 in VASP. The learned potential PET-MAD ranked its faces and endings, and with D3 chose the arrangement, and but for magnetic metals and some other magnets set the film's thinning and inner displacements and each slab's far face, which DFT holds as they are. r²SCAN+rVV10 in our DFT code (PAW, 480 eV, dipole correction) relaxed up to 6 Å on each side of the interface, and the same atoms of each slab alone, for up to three pairs of endings. The values are those of the pair with the highest work of separation less the cost of its two cuts, which is the potential's less what the bare slabs gain in DFT. Band edges are those of the unstrained bulk crystals in HSE06, plus any spin–orbit shift from r²SCAN in VASP, lined up by the atoms' potentials in each slab's middle, and followed to the interface along any field there.", "check_against_measurements": {"summary": "The barriers were compared with published measurements on 249 pairs, whatever face was measured and with a pair's two barriers related by its measured gap, and were 0.45 eV off for electrons and 0.53 for holes (root mean square), with the largest misses on wide gaps. Their differences between two substrates under one metal beat predicting none, though for electrons only narrowly without the gaps of over 5 eV, but those between two metals on one substrate didn't: they were 0.44 eV off against 0.38, though 70% of those measured at 0.2 eV or more had the right sign. The works were compared with those of 62 pairs, mostly from liquid drops on ceramics or glass and then raised by 28% (the median by which the solid metals' calculated surface energies exceed their liquids' measured surface tensions), and were 0.76 J/m² too high on average, most of all on nitrides, SiC and diamond, and their differences were worse than predicting none (1.04 against 0.54 J/m²). The dipole is unchecked. Where two metals' barriers were calculated to differ by 0.65 eV or more, the measured difference was typically a third of that, so a ranking of metals is the calculation's, and may not hold in real contacts. The 25 electron barriers that were calculated at 0.6 eV or less, with 1.5 eV or more for holes, were 0.5 eV too low on average. About a fifth of the library was added after this comparison: most of its magnets, ordered alloys and semimetals, every crystal of over 24 atoms, and those with Pr, Nd or a noble gas. Eleven electron barriers with those metals, seven of them Cr's, were then 0.77 eV off, or 0.43 without Cr on BN, which was 2.2 eV too low. Three more were stopped unfinished.", "properties": {"electron barrier": {"bar": "missed, with an error in a change of substrate of 0.63 eV, against a bar of 0.40 and 1.31 for predicting no change", "least_change_taken_as_resolved": "0.65 eV"}, "hole barrier": {"bar": "missed, with an error in a change of substrate of 0.80 eV, against a bar of 0.40 and 1.71 for predicting no change", "least_change_taken_as_resolved": "0.8 eV"}}, "failed": {"a barrier's change between two metals on one substrate": "an error of 0.44 eV, against a bar of 0.40 and 0.38 for predicting no change", "work of separation": "an error in a change of 1.04 J/m², against a bar of 0.45 and 0.54 for predicting no change"}}, "known_limit": "Against measurements of liquid metals on crystals with a gap, this method's works of separation did worse than predicting no change. They are those of ideal, clean faces, and can be many times the measured ones, above all on diamond, SiC and nitrides.", "warnings": ["Nothing tests how far the two crystals would react in time, or whether this interface could be grown. Other faces, endings or oxygen contents can give very different values."], "caution": "Some of these results are doubtful; see the notes after them.", "substrate": {"formula": "Ca2Si", "space_group": "Pnma", "lattice_lengths_A": [7.59, 4.809, 8.998], "face": "(100)", "cells_in_the_ending": 1, "outer_planes_before_relaxing": "Ca, Ca at 1.0 Å, Si₂ at 1.8 Å, Ca at 2.5 Å (the cut goes through a plane of Ca₂, and leaves it partly filled, with Ca)", "on_the_relaxed_bare_face": "each element's outermost atom lies at a depth of 0.0 Å for Ca and 1.1 Å for Si", "hse06_gap_eV": 0.68, "r2scan_rvv10_gap_without_spin_orbit_coupling_eV": 0.5, "spin_orbit_coupling_included": false, "bare_ionisation_energy_eV": 2.45, "bare_electron_affinity_eV": 1.78}, "film": {"formula": "TaN", "space_group": "Fm-3m", "lattice_lengths_A": [4.389, 4.389, 4.389], "face": "(100)", "cells_in_the_ending": 1, "outer_planes_before_relaxing": "TaN, TaN at 2.2 Å", "on_the_relaxed_bare_face": "each element's outermost atom lies at a depth of 0.0 Å for N and 0.4 Å for Ta", "note": "The lattice lengths are the unstrained crystal's, and the bare levels the strained film's.", "bare_work_function_eV": 3.17}, "fit": "9 cells of TaN(100) on 2 of Ca₂Si(100), with [01-1] along [001], in 86.5 Å² and 180 atoms; the film is strained by +3.3% and −3.3% in the plane and +0.4% along its normal", "values": {"electron_barrier_eV": 0.48, "hole_barrier_eV": 0.2, "work_of_separation_J_per_m2": 1.03, "shortest_distance_across_A": 2.35, "interface_dipole_eV": 0.91}, "standard_errors": {}, "definitions": {"electron_barrier_eV": "The substrate's conduction edge less the Fermi level.", "hole_barrier_eV": "The Fermi level less the substrate's valence edge.", "work_of_separation_J_per_m2": "The energy to part the interface into two relaxed slabs, with the film still strained.", "shortest_distance_across_A": "The shortest distance between an atom of the substrate and one of the film.", "interface_dipole_eV": "How far joining raises the film's levels against the substrate's, from where a common vacuum level puts them."}, "search": ["the learned potential PET-MAD, with D3's dispersion, relaxed 32 placings, and has a work of separation of 0.88 J/m² for this one", "Ca₂Si ends, before relaxing and in one cell of its face, in Ca, Ca at 1.0 Å, Si₂ at 1.8 Å, Ca at 2.5 Å (the cut goes through a plane of Ca₂, and leaves it partly filled, with Ca)", "TaN ends, before relaxing and in one cell of its face, in TaN, TaN at 2.2 Å"], "other_endings": [], "bonding": "shortest distance across 2.35 Å (N–Ca, the film's atom first); contacts within 1.17 times their covalent radii and 0.7 Å of both atoms' shortest: N–Ca 4.6 per nm² at 2.35–2.45 Å", "structure": {"cell_A": [[0.0, 8.998, 0.0], [-9.618, 0.0, 0.0], [0.0, 0.0, 50.4]], "symbols": "Ca Ca Si Si Ca Ca Ca Ca Si Si Ca Ca Ca Ca Si Si Ca Ca Ca Ca Si Si Ca Ca Ca Ca Si Si Ca Ca Ca Ca Si Si Ca Ca Ca Ca Si Si Ca Ca Ca Ca Si Si Ca Ca Ca Ca Si Si Ca Ca Ca Ca Si Si Ca Ca Ca Ca Si Si Ca Ca Ca Ca Si Si Ca Ca Ta N Ta N Ta N Ta N Ta N Ta N Ta N Ta N Ta N Ta N Ta N Ta N Ta N Ta N Ta N Ta N Ta N Ta N Ta N Ta N Ta N Ta N Ta N Ta N Ta N Ta N Ta N Ta N Ta N Ta N Ta N Ta N Ta N Ta N Ta N Ta N Ta N Ta N Ta N Ta N Ta N Ta N Ta N Ta N Ta N Ta N Ta N Ta N Ta N Ta N Ta N Ta N Ta N Ta N", "substrate_atoms": 72, "positions_from_the_learned_potential_A": [[-3.61, 7.29, 7.56], [-3.61, 3.65, 8.03], [-1.2, 5.55, 8.68], [-3.61, 0.95, 9.09], [-1.2, 8.47, 9.73], [-1.2, 2.9, 10.62], [-3.6, 6.11, 10.98], [-3.61, 0.68, 12.06], [-1.2, 8.06, 12.72], [-3.61, 3.56, 12.76], [-1.2, 5.18, 13.47], [-1.2, 1.61, 14.49], [-3.61, 7.39, 14.78], [-3.61, 3.82, 15.81], [-1.2, 5.44, 16.51], [-3.61, 0.94, 16.56], [-1.2, 8.32, 17.26], [-1.2, 2.89, 18.29], [-3.61, 6.11, 18.58], [-3.61, 0.68, 19.6], [-1.2, 8.06, 20.31], [-3.61, 3.56, 20.35], [-1.2, 5.18, 21.06], [-1.2, 1.61, 22.08], [-3.61, 7.39, 22.37], [-3.61, 3.82, 23.4], [-1.2, 5.44, 24.1], [-3.61, 0.92, 24.07], [-1.15, 8.31, 24.82], [-1.15, 2.89, 25.83], [-3.6, 6.09, 26.12], [-3.61, 0.44, 27.02], [-1.19, 8.02, 27.74], [-3.61, 3.47, 27.86], [-1.48, 5.31, 28.89], [-1.54, 1.81, 29.16], [-8.42, 7.29, 7.56], [-8.42, 3.65, 8.03], [-6.01, 5.55, 8.68], [-8.42, 0.95, 9.09], [-6.01, 8.47, 9.73], [-6.01, 2.9, 10.62], [-8.41, 6.11, 10.98], [-8.42, 0.68, 12.06], [-6.01, 8.06, 12.72], [-8.42, 3.56, 12.76], [-6.01, 5.18, 13.47], [-6.01, 1.61, 14.49], [-8.42, 7.39, 14.78], [-8.42, 3.82, 15.81], [-6.01, 5.44, 16.51], [-8.42, 0.94, 16.56], [-6.01, 8.32, 17.26], [-6.01, 2.89, 18.29], [-8.42, 6.11, 18.58], [-8.42, 0.68, 19.6], [-6.01, 8.06, 20.31], [-8.42, 3.56, 20.35], [-6.01, 5.18, 21.06], [-6.01, 1.61, 22.08], [-8.42, 7.39, 22.37], [-8.42, 3.82, 23.4], [-6.01, 5.44, 24.1], [-8.42, 1.0, 24.17], [-6.07, 8.31, 24.83], [-6.06, 2.88, 25.82], [-8.42, 6.11, 26.43], [-8.42, 0.56, 27.31], [-6.03, 8.03, 27.75], [-8.42, 3.51, 28.39], [-5.72, 5.32, 28.89], [-5.68, 1.83, 29.15], [-5.52, 8.07, 42.48], [-7.12, 6.57, 42.84], [-7.0, 6.57, 40.56], [-5.39, 8.08, 40.31], [-5.47, 8.07, 38.11], [-7.08, 6.58, 38.3], [-6.9, 6.63, 36.12], [-5.23, 8.08, 35.86], [-5.27, 8.09, 33.67], [-6.96, 6.61, 33.89], [-6.82, 6.65, 31.71], [-5.2, 8.08, 31.4], [-5.52, 2.07, 42.48], [-7.12, 0.57, 42.84], [-7.0, 0.57, 40.56], [-5.39, 2.08, 40.31], [-5.47, 2.08, 38.11], [-7.08, 0.58, 38.3], [-6.84, 0.57, 36.12], [-5.17, 2.03, 35.85], [-5.21, 2.02, 33.6], [-6.87, 0.6, 33.91], [-6.87, 0.49, 31.73], [-5.28, 2.08, 31.44], [-5.52, 5.07, 42.48], [-7.12, 3.57, 42.84], [-7.0, 3.57, 40.56], [-5.39, 5.08, 40.31], [-5.47, 5.08, 38.11], [-7.08, 3.58, 38.3], [-6.79, 3.53, 36.11], [-5.32, 5.14, 35.8], [-5.3, 5.13, 33.56], [-6.77, 3.53, 33.86], [-7.01, 3.61, 31.61], [-5.3, 5.11, 31.31], [-2.31, 8.07, 42.48], [-3.91, 6.57, 42.84], [-3.79, 6.57, 40.56], [-2.18, 8.08, 40.31], [-2.26, 8.07, 38.11], [-3.87, 6.58, 38.3], [-3.65, 6.56, 36.11], [-1.97, 8.02, 35.86], [-2.03, 8.03, 33.67], [-3.67, 6.58, 33.86], [-3.61, 6.6, 31.66], [-2.02, 8.09, 31.43], [-2.31, 2.07, 42.48], [-3.91, 0.57, 42.84], [-3.79, 0.57, 40.56], [-2.18, 2.08, 40.31], [-2.26, 2.08, 38.11], [-3.87, 0.58, 38.3], [-3.59, 0.53, 36.12], [-2.14, 2.16, 35.83], [-2.15, 2.16, 33.58], [-3.6, 0.54, 33.89], [-3.62, 0.5, 31.69], [-1.96, 2.07, 31.44], [-2.31, 5.07, 42.48], [-3.91, 3.57, 42.84], [-3.79, 3.57, 40.56], [-2.18, 5.08, 40.31], [-2.26, 5.08, 38.11], [-3.87, 3.58, 38.3], [-3.71, 3.65, 36.11], [-2.05, 5.08, 35.8], [-2.09, 5.05, 33.55], [-3.76, 3.63, 33.83], [-3.63, 3.67, 31.52], [-1.92, 5.11, 31.3], [-8.73, 8.07, 42.48], [-0.71, 6.57, 42.84], [-0.59, 6.57, 40.56], [-8.59, 8.08, 40.31], [-8.68, 8.07, 38.11], [-0.67, 6.58, 38.3], [-0.41, 6.5, 36.12], [-8.55, 8.14, 35.87], [-8.53, 8.14, 33.69], [-0.41, 6.51, 33.88], [-0.38, 6.65, 31.71], [-8.41, 8.06, 31.41], [-8.73, 2.07, 42.48], [-0.71, 0.57, 42.84], [-0.59, 0.57, 40.56], [-8.59, 2.08, 40.31], [-8.68, 2.08, 38.11], [-0.67, 0.58, 38.3], [-0.52, 0.67, 36.12], [-8.45, 2.09, 35.87], [-8.49, 2.09, 33.68], [-0.58, 0.66, 33.91], [-0.33, 0.49, 31.73], [-8.41, 1.99, 31.43], [-8.73, 5.07, 42.48], [-0.71, 3.57, 42.84], [-0.59, 3.57, 40.56], [-8.59, 5.08, 40.31], [-8.68, 5.08, 38.11], [-0.67, 3.58, 38.3], [-0.46, 3.58, 36.11], [-8.38, 5.02, 35.84], [-8.44, 4.99, 33.64], [-0.51, 3.57, 33.86], [-0.25, 3.6, 31.61], [-8.43, 5.2, 31.4]], "relaxed_positions_A": [[-3.61, 7.29, 7.56], [-3.61, 3.65, 8.03], [-1.2, 5.55, 8.68], [-3.61, 0.95, 9.09], [-1.2, 8.47, 9.73], [-1.2, 2.9, 10.62], [-3.6, 6.11, 10.98], [-3.61, 0.68, 12.06], [-1.2, 8.06, 12.72], [-3.61, 3.56, 12.76], [-1.2, 5.18, 13.47], [-1.2, 1.61, 14.49], [-3.61, 7.39, 14.78], [-3.61, 3.82, 15.81], [-1.2, 5.44, 16.51], [-3.61, 0.94, 16.56], [-1.2, 8.32, 17.26], [-1.2, 2.89, 18.29], [-3.61, 6.11, 18.58], [-3.61, 0.68, 19.6], [-1.2, 8.06, 20.31], [-3.61, 3.56, 20.35], [-1.2, 5.18, 21.06], [-1.2, 1.61, 22.08], [-3.61, 7.39, 22.37], [-3.61, 3.82, 23.4], [-1.2, 5.44, 24.1], [-3.61, 0.93, 24.1], [-1.14, 8.3, 24.85], [-1.15, 2.85, 25.82], [-3.61, 6.06, 26.17], [-3.61, 0.43, 27.05], [-1.22, 7.98, 27.79], [-3.61, 3.46, 27.9], [-1.45, 5.26, 28.9], [-1.57, 1.8, 29.2], [-8.42, 7.29, 7.56], [-8.42, 3.65, 8.03], [-6.01, 5.55, 8.68], [-8.42, 0.95, 9.09], [-6.01, 8.47, 9.73], [-6.01, 2.9, 10.62], [-8.41, 6.11, 10.98], [-8.42, 0.68, 12.06], [-6.01, 8.06, 12.72], [-8.42, 3.56, 12.76], [-6.01, 5.18, 13.47], [-6.01, 1.61, 14.49], [-8.42, 7.39, 14.78], [-8.42, 3.82, 15.81], [-6.01, 5.44, 16.51], [-8.42, 0.94, 16.56], [-6.01, 8.32, 17.26], [-6.01, 2.89, 18.29], [-8.42, 6.11, 18.58], [-8.42, 0.68, 19.6], [-6.01, 8.06, 20.31], [-8.42, 3.56, 20.35], [-6.01, 5.18, 21.06], [-6.01, 1.61, 22.08], [-8.42, 7.39, 22.37], [-8.42, 3.82, 23.4], [-6.01, 5.44, 24.1], [-8.42, 1.02, 24.23], [-6.08, 8.3, 24.86], [-6.06, 2.85, 25.82], [-8.42, 6.07, 26.5], [-8.42, 0.5, 27.48], [-6.0, 7.98, 27.8], [-8.43, 3.47, 28.53], [-5.77, 5.26, 28.9], [-5.67, 1.82, 29.2], [-5.7, 8.1, 42.51], [-7.3, 6.6, 42.86], [-7.18, 6.6, 40.58], [-5.56, 8.11, 40.34], [-5.65, 8.11, 38.13], [-7.26, 6.61, 38.32], [-6.78, 6.59, 36.18], [-5.2, 8.1, 35.89], [-5.29, 8.15, 33.7], [-6.86, 6.58, 33.86], [-6.86, 6.65, 31.72], [-5.27, 8.08, 31.42], [-5.7, 2.1, 42.51], [-7.3, 0.6, 42.86], [-7.18, 0.61, 40.58], [-5.56, 2.11, 40.34], [-5.65, 2.11, 38.13], [-7.26, 0.61, 38.32], [-6.78, 0.61, 36.18], [-5.19, 2.11, 35.88], [-5.27, 2.09, 33.64], [-6.89, 0.64, 33.93], [-6.9, 0.53, 31.78], [-5.24, 2.09, 31.49], [-5.7, 5.1, 42.51], [-7.3, 3.6, 42.86], [-7.18, 3.6, 40.58], [-5.56, 5.11, 40.34], [-5.65, 5.11, 38.13], [-7.26, 3.61, 38.32], [-6.77, 3.61, 36.17], [-5.2, 5.1, 35.83], [-5.27, 5.07, 33.59], [-6.82, 3.59, 33.86], [-7.02, 3.63, 31.63], [-5.34, 5.12, 31.3], [-2.49, 8.1, 42.51], [-4.09, 6.6, 42.86], [-3.97, 6.6, 40.58], [-2.36, 8.11, 40.34], [-2.44, 8.11, 38.13], [-4.05, 6.61, 38.32], [-3.58, 6.59, 36.17], [-2.0, 8.1, 35.89], [-2.08, 8.12, 33.69], [-3.69, 6.6, 33.84], [-3.61, 6.62, 31.66], [-1.94, 8.09, 31.42], [-2.49, 2.1, 42.51], [-4.09, 0.6, 42.86], [-3.97, 0.61, 40.58], [-2.36, 2.11, 40.34], [-2.44, 2.11, 38.13], [-4.05, 0.61, 38.32], [-3.57, 0.61, 36.18], [-2.01, 2.11, 35.87], [-2.11, 2.1, 33.63], [-3.67, 0.62, 33.9], [-3.61, 0.42, 31.72], [-2.0, 2.08, 31.49], [-2.49, 5.1, 42.51], [-4.09, 3.6, 42.86], [-3.97, 3.6, 40.58], [-2.36, 5.11, 40.34], [-2.44, 5.11, 38.13], [-4.05, 3.61, 38.32], [-3.58, 3.61, 36.17], [-2.01, 5.11, 35.83], [-2.07, 5.09, 33.59], [-3.67, 3.6, 33.83], [-3.63, 3.75, 31.57], [-1.9, 5.12, 31.3], [-8.9, 8.1, 42.51], [-0.88, 6.6, 42.86], [-0.76, 6.6, 40.58], [-8.77, 8.11, 40.34], [-8.85, 8.11, 38.13], [-0.84, 6.61, 38.32], [-0.38, 6.6, 36.17], [-8.41, 8.1, 35.89], [-8.48, 8.11, 33.71], [-0.48, 6.59, 33.86], [-0.37, 6.65, 31.72], [-8.42, 8.09, 31.35], [-8.9, 2.1, 42.51], [-0.88, 0.6, 42.86], [-0.76, 0.61, 40.58], [-8.77, 2.11, 40.34], [-8.85, 2.11, 38.13], [-0.84, 0.61, 38.32], [-0.38, 0.61, 36.17], [-8.4, 2.12, 35.91], [-8.5, 2.13, 33.73], [-0.5, 0.63, 33.93], [-0.32, 0.54, 31.79], [-8.42, 2.02, 31.45], [-8.9, 5.1, 42.51], [-0.88, 3.6, 42.86], [-0.76, 3.6, 40.58], [-8.77, 5.11, 40.34], [-8.85, 5.11, 38.13], [-0.84, 3.61, 38.32], [-0.39, 3.61, 36.16], [-8.41, 5.1, 35.86], [-8.48, 5.07, 33.66], [-0.53, 3.6, 33.87], [-0.25, 3.62, 31.64], [-8.43, 5.21, 31.34]], "largest_force_eV_per_A": 0.076}, "notes_on_the_results": {"warnings": ["Ca₂Si's bare levels, and so the dipole, are those of its partly filled plane, and may be far from a real surface's. So may the line-up, where the crystals hardly bond."]}, "run_times": ["structure search with the learned potential PET-MAD and D3 (180 atoms): 399 s on 16 vCPUs (AMD EPYC).", "r²SCAN+rVV10 potentials and edges of a bulk crystal in our DFT code (12 atoms): 7 s on 16 vCPUs (AMD EPYC).", "HSE06 band edges of a bulk crystal in our DFT code (12 atoms): 19 s on 16 vCPUs (Intel Xeon).", "r²SCAN+rVV10 relaxation of a slab in our DFT code, 3 runs (72 to 180 atoms): 77 to 789 s each on 16 vCPUs (AMD EPYC, Intel Xeon).", "r²SCAN+rVV10 single point of a slab in our DFT code (180 atoms): 261 s on 60 vCPUs (Intel Xeon).", "r²SCAN+rVV10 single point of a slab in our DFT code, 2 runs (72 to 108 atoms): 93 to 110 s each on 16 vCPUs (AMD EPYC)."]}